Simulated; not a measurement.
{"formula": "Sr11InP9", "space_group": "Iba2", "property": "orbital make-up of the electronic states", "method": {"name": "r²SCAN+rVV10, with Löwdin's projections of the states", "program": "our DFT code", "known_error": "In our tests on 61 crystals, our DFT code and VASP agreed within 0.05 eV on a centre and 1 point on a share nine times in ten, but another choice of orbitals often changes a share by 10 to 60% of itself, and typically moves a centre by 0.1 eV, or by 0.3 for an early metal's d and 0.7 for a metal's p."}, "notes": ["Our DFT code projects the states on free atoms' orbitals, made orthogonal by Löwdin's method, and our own script averages over energy, so counts and shares are approximate.", "A shell's centre is the mean energy of the middle 80% of its filled states, over all its element's atoms, and its marks are the means around their 10% and 90% points. Its count includes its share of the bonds, so a formally empty shell has one too.", "Energies are from the valence-band top, and states are counted down to −17 eV. A shell may have gaps between its marks, so its centre is a mean and needn't be a level. Weight in a distant band can pull a mark far out, and the centre too.", "The shares of the highest filled and the lowest empty state are means over any states that are degenerate with them. Those within 0.3 eV can differ, since a flatter band nearby can outweigh that state.", "The rest of the states lies in shells that aren't named, such as most elements' outer s, or in no orbital, as between the atoms. Most metals' empty p shells aren't projected on, so their neighbours' counts and shares take in part of that weight.", "The empty d shell of Sr is projected on for the shares, and not for the counts.", "The d shell of Sr is wide enough to take in part of the neighbours' states, so its weight in the filled states can be too high.", "These states are calculated without spin–orbit coupling, which would split In 5p.", "The remaining notes are on the crystal's structure and ground state.", "The gap in r²SCAN+rVV10 is typically 20 to 30% too narrow, by our tests."], "values": {"filled_shells": {"In 5s": {"electrons_per_atom": 1.1, "centre_eV": -6.2, "lower_mark_eV": -10.0, "upper_mark_eV": -4.2}, "In 5p": {"electrons_per_atom": 2.0, "centre_eV": null, "lower_mark_eV": null, "upper_mark_eV": -1.4}, "P 3p": {"electrons_per_atom": 4.7, "centre_eV": -1.5, "lower_mark_eV": -3.0, "upper_mark_eV": -0.5}}, "shares_within_0.3_eV_of_the_valence_band_top_percent": {"P 3p": 74, "Sr 4d": 21, "the rest": 4}, "shares_within_0.3_eV_of_the_conduction_band_bottom_percent": {"Sr 4d": 63, "P 3p": 14, "In 5s": 7, "In 5p": 3, "the rest": 13}, "shares_of_the_highest_filled_state_percent": {"P 3p": 84, "Sr 4d": 11, "In 5p": 1, "the rest": 4}, "shares_of_the_lowest_empty_state_percent": {"Sr 4d": 58, "P 3p": 17, "In 5s": 8, "In 5p": 3, "the rest": 14}}, "structure": {"cell": {"a": 11.481, "b": 12.326, "c": 16.079}, "sites": [["Sr", "4a", 0, 0, 0], ["Sr", "8c", 0.0797, 0.2784, 0.0244], ["Sr", "8c", 0.0936, 0.2749, 0.3375], ["Sr", "8c", 0.1541, 0.182, 0.6789], ["Sr", "8c", 0.1829, 0.4474, 0.5523], ["Sr", "8c", 0.1863, 0.4461, 0.812], ["In", "4a", 0, 0, 0.283], ["P", "4b", 0, 0.5, 0.4302], ["P", "8c", 0.0281, 0.412, 0.1834], ["P", "8c", 0.1279, 0.1168, 0.1789], ["P", "8c", 0.1403, 0.1344, 0.8653], ["P", "8c", 0.1721, 0.1785, 0.499]], "relaxed_in": "r²SCAN+rVV10", "starting_structure": "a guess, made by putting other elements into another crystal's structure, and relaxing or resizing it with learned potentials"}, "ground_state": {"method": "r²SCAN+rVV10", "program": "our DFT code", "energy_above_hull_meV_per_atom": 0, "magnetic_order": "none"}, "notes_on_the_results": {"notes": ["Part of In 5p lies far down, among the s bands, which pull its lower mark down to −9.2 eV, and can pull its centre too, which comes out at −4.31 eV, so neither is given as a value."]}, "run_times": {"this_property": ["Our DFT code, r²SCAN+rVV10 single point with density of states, 2 runs (42 atoms, 3×3×3 k-mesh, 6×6×6 k-mesh for the density of states): 6.4 to 6.7 min each on 16 vCPUs (AMD EPYC).", "Of these, the runs added for the analysis of the shells (methods run: r²SCAN+rVV10) used 1.7 vCPU-hours.", "Of these, the runs added for the analysis of the band edges (methods run: r²SCAN+rVV10) used 1.8 vCPU-hours.", "A calculation may also rest on runs that weren't added for it."]}}